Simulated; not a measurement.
{"series": "Tensile strength of grain boundaries of Cu (fcc) with Mn", "what_changes": "the boundary, and with it the coverage", "about": "These values are gathered from the members' own records, and the series may have further members that aren't given here. A pair of members is compared in the methods that have both. The methods disagree on it if two put it in opposite orders, each by more than any stated margin, and it's otherwise too close to tell if one is within that margin. Signs are counted likewise. A percentage is null where the mean size is within the margin. Agreement between methods doesn't show that they're right.", "quantities": [{"quantity": "the ideal tensile strength, in GPa", "methods_and_checks": ["Plane-wave PAW DFT in VASP 6.6.1 (our patched build, which its runs name), at 0 K, without vibrations or spin–orbit coupling. A periodic bicrystal is stretched along its boundaries' normal, with its width held at the bulk's and no shear strain, and its atoms are relaxed at each step. The strength is the highest normal stress on that path. r²SCAN, PBEsol and RPBE each have a path of their own, on their own lattice and with their own random shaking. The cell is too small for a crack or a dislocation to start locally, so this is an ideal strength, far above a real one. In our tests, other shaking and a finer k-mesh changed 15 strengths of six boundaries by a median 2%, but one by over 10% (Cu with Bi), and moved Cu's stresses before the peak by up to 9% of its strength, and Al's by about 5%. Merely rerunning an Ir boundary that rearranges changed its strength by up to 12%. Doubling the cell's narrow side lowered the strength of Mo's Σ5 (310) by 11%, and made the Σ3 (111) of Mo and W give way sooner too, but didn't change that of NiAl's Σ5 (310). A second code, our DFT code, with the unstretched cell's height and shear relaxed, gave seven r²SCAN strengths from 5% lower to 0.5% higher. This sort passed its lab check, of the sign of a guest's effect in metals, but with no margin. By the median of two or three boundaries, r²SCAN had the right sign for 36 of 37 pairs of guest and metal that mechanical tests find embrittled, and for 4 of 6 that they find strengthened. Three of those six changes are within 2% of zero, and it wrongly has Th weaken Ir by about 30%. Two more pairs had too few values. Most of the measurements are loose, and the strengths' sizes are unchecked."], "members": [{"member": "Σ5 (210)[001] symmetric tilt boundary, at 7.0 atoms per nm²", "r²SCAN": 18.2, "PBEsol": 20.5, "RPBE": 15.0}, {"member": "Σ5 (310)[001] symmetric tilt boundary, at 4.9 atoms per nm²", "r²SCAN": 19.0, "PBEsol": 20.3, "RPBE": 15.1}], "agreement": {"margin": 1.0, "all methods": {"on_each_member's_sign": {"agree": 2, "disagree": 0}, "on_each_pair's_order": {"agree": 0, "disagree": 0, "too_close_to_tell": 1}}, "PBEsol against r²SCAN": {"on_each_member's_sign": {"agree": 2, "disagree": 0}, "on_each_pair's_order": {"agree": 0, "disagree": 0, "too_close_to_tell": 1}, "mean_difference": 1.8, "mean_absolute_difference_as_percent_of_the_mean_size": 9.7, "mean_absolute_difference_in_changes_between_members_as_percent_of_their_mean_size": null}, "RPBE against r²SCAN": {"on_each_member's_sign": {"agree": 2, "disagree": 0}, "on_each_pair's_order": {"agree": 0, "disagree": 0, "too_close_to_tell": 1}, "mean_difference": -3.55, "mean_absolute_difference_as_percent_of_the_mean_size": 19.1, "mean_absolute_difference_in_changes_between_members_as_percent_of_their_mean_size": null}}}, {"quantity": "its change from that of the clean boundary, in per cent", "methods_and_checks": ["Plane-wave PAW DFT in VASP 6.6.1 (our patched build, which its runs name), at 0 K, without vibrations or spin–orbit coupling. A periodic bicrystal is stretched along its boundaries' normal, with its width held at the bulk's and no shear strain, and its atoms are relaxed at each step. The strength is the highest normal stress on that path. r²SCAN, PBEsol and RPBE each have a path of their own, on their own lattice and with their own random shaking. The cell is too small for a crack or a dislocation to start locally, so this is an ideal strength, far above a real one. In our tests, other shaking and a finer k-mesh changed 15 strengths of six boundaries by a median 2%, but one by over 10% (Cu with Bi), and moved Cu's stresses before the peak by up to 9% of its strength, and Al's by about 5%. Merely rerunning an Ir boundary that rearranges changed its strength by up to 12%. Doubling the cell's narrow side lowered the strength of Mo's Σ5 (310) by 11%, and made the Σ3 (111) of Mo and W give way sooner too, but didn't change that of NiAl's Σ5 (310). A second code, our DFT code, with the unstretched cell's height and shear relaxed, gave seven r²SCAN strengths from 5% lower to 0.5% higher. This sort passed its lab check, of the sign of a guest's effect in metals, but with no margin. By the median of two or three boundaries, r²SCAN had the right sign for 36 of 37 pairs of guest and metal that mechanical tests find embrittled, and for 4 of 6 that they find strengthened. Three of those six changes are within 2% of zero, and it wrongly has Th weaken Ir by about 30%. Two more pairs had too few values. Most of the measurements are loose, and the strengths' sizes are unchecked."], "members": [{"member": "Σ5 (210)[001] symmetric tilt boundary, at 7.0 atoms per nm²", "r²SCAN": -5.0, "PBEsol": -3.9, "RPBE": 1.6}, {"member": "Σ5 (310)[001] symmetric tilt boundary, at 4.9 atoms per nm²", "r²SCAN": 8.7, "PBEsol": 9.4, "RPBE": 18.7}], "agreement": {"margin": 10.0, "all methods": {"on_each_member's_sign": {"agree": 0, "disagree": 0, "too_close_to_tell": 2}, "on_each_pair's_order": {"agree": 1, "disagree": 0}}, "PBEsol against r²SCAN": {"on_each_member's_sign": {"agree": 0, "disagree": 0, "too_close_to_tell": 2}, "on_each_pair's_order": {"agree": 1, "disagree": 0}, "mean_difference": 0.9, "mean_absolute_difference_as_percent_of_the_mean_size": null, "mean_absolute_difference_in_changes_between_members_as_percent_of_their_mean_size": 2.9}, "RPBE against r²SCAN": {"on_each_member's_sign": {"agree": 0, "disagree": 0, "too_close_to_tell": 2}, "on_each_pair's_order": {"agree": 1, "disagree": 0}, "mean_difference": 8.3, "mean_absolute_difference_as_percent_of_the_mean_size": null, "mean_absolute_difference_in_changes_between_members_as_percent_of_their_mean_size": 24.8}}}]}